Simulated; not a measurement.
{"property": "segregation of a dopant, solute or vacancy to a planar fault", "host": "GaP", "host_structure": "zinc-blende", "fault": "coherent twin boundary on (1 1 1)", "guest": "interstitial Li, at a charge of +1", "series": ["Interstitials at the coherent twin boundary on (1 1 1) in zinc-blende GaP"], "definition": "A segregation energy is that of the cell with the guest at a site, less that with it at the reference, 5.9 Å from the fault's middle. A negative one means that the fault binds the guest. The twin is a rotated one, which keeps the crystal's polarity. The cell has a uniform background of opposite charge, and no free carriers. The record is for this charge alone, which needn't be the stable one. The fault is polar: in r²SCAN an electron's potential energy steps by −0.003 eV across it, as the height rises towards the cation face. So a positive guest lies 0.003 eV higher anywhere above the fault, until free carriers screen the step. Its energies are shifted to count from the crystal on the other side, with the repeated cell's own field taken out. Every method takes r²SCAN's step, so they agree more than they otherwise would. ", "method": "r²SCAN in VASP 6.6.1, with plane waves and PAW, in a fixed periodic cell of 288 sites, in which the faults lie 19 Å apart and the guest 13.4 Å from its images. The learned potential PET-MAD, which knows no charge, relaxed 32 starts, in the empty spheres and bonds near the fault and far from it. r²SCAN relaxed every atom from 19 starts, among them the potential's lowest forms, shaken and without symmetry. It took the PAW files P, Ga and Li_sv, and our own optimiser moved the atoms. Any Bader charges are critic2's, on VASP's grid, and any moments are within the PAW spheres. The plane waves had a cutoff of 520 eV, with Gaussian smearing of 0.01 eV, and energies are taken to zero width. The k-mesh was 2×2×1, shifted off Γ. Each final structure was run with and without spin, unless it had closed shells and a gap of over 0.4 eV, and the lower state kept. HSE06 and PBEsol repeated the main sites as single points on r²SCAN's structures, at 520 and 520 eV. The structures were scaled by 1.001 for PBEsol, which brings the pure host to that functional's own volume. HSE06 began from r²SCAN's spin, at the one k-point (¼, ¼, ¼) and with a coarser grid for the orbitals, and its energies add r²SCAN's change from those to its own mesh and grid. There is no spin–orbit coupling, and no vibration or temperature. Neighbours are listed out to 2.89 Å, or to 1.22 times the nearest one's distance if that is more. The clean fault's and the perfect crystal's values are from smaller cells, with their own meshes and cutoffs. VASP's warning BRMIX is harmless where it comes from starting a charged cell with neutral atoms' densities.", "known_errors": "No segregation energy has been checked against a measurement. Wider or longer cells moved ten guests' energies by 0.003 eV (3%) on average, and at most by 0.019. A search with about three times the starts, and harder shakes, changed one of 32 cases drawn at random by over 0.01 eV: an interstitial H, by 0.08. None of those guests had a lone pair. Any checks and tests that are quoted were made in another program, our DFT code, on like cells. On 33 cases in semiconductors, the two programs' segregation energies differed on average by 0.005 eV (2%) in r²SCAN and 0.004 (2%) in HSE06, and at most by 0.04 of 1.5 eV.", "doubts": ["Some of these results are doubtful; see the notes after them."], "segregation_energy_on_the_lowest_site_found_in_the_fault's_own_layers_eV": {"r2SCAN": -0.012, "HSE06": -0.012, "PBEsol": -0.012}, "agreement": "The methods agree on the sign. They span 0, or 0% of their mean size.", "sites": [{"height_ang": 0.02, "segregation_energy_eV": {"r2SCAN": 0.035}, "r2SCAN": {"neighbours_ang": "1 P at 2.444, 1 Ga at 2.563, 2 P at 2.581, 1 Ga at 2.687, 1 Ga at 2.692, 2 P at 2.933, 1 Ga at 2.974, 1 Ga at 2.980", "bader_charge_e": 0.9, "gap_on_a_mesh_that_misses_the_band_edges_eV": 1.79}}, {"height_ang": 0.05, "segregation_energy_eV": {"r2SCAN": 0.007}, "r2SCAN": {"neighbours_ang": "1 P at 2.517, 2 P at 2.524, 1 Ga at 2.652, 2 Ga at 2.657, 2 Ga at 2.997, 1 Ga at 3.002, 2 P at 3.002, 1 P at 3.008", "bader_charge_e": 0.9, "gap_on_a_mesh_that_misses_the_band_edges_eV": 1.79}}, {"height_ang": 2.75, "segregation_energy_eV": {"r2SCAN": 0.221}, "r2SCAN": {"neighbours_ang": "2 Ga at 2.499, 1 Ga at 2.509, 1 Ga at 2.521, 1 P at 2.704, 2 P at 2.716, 2 P at 2.729, 1 P at 2.740", "bader_charge_e": 0.9, "gap_on_a_mesh_that_misses_the_band_edges_eV": 1.8}}, {"height_ang": -2.77, "segregation_energy_eV": {"r2SCAN": -0.012, "HSE06": -0.012, "PBEsol": -0.012}, "r2SCAN": {"neighbours_ang": "4 P at 2.398, 5 Ga at 2.799, 1 Ga at 2.803", "bader_charge_e": 0.9, "gap_on_a_mesh_that_misses_the_band_edges_eV": 1.82}}, {"height_ang": -3.55, "segregation_energy_eV": {"r2SCAN": 0.223}, "r2SCAN": {"neighbours_ang": "1 Ga at 2.502, 2 Ga at 2.508, 1 Ga at 2.512, 1 P at 2.711, 2 P at 2.719, 2 P at 2.724, 1 P at 2.733", "bader_charge_e": 0.9, "gap_on_a_mesh_that_misses_the_band_edges_eV": 1.84}}, {"height_ang": 3.56, "segregation_energy_eV": {"r2SCAN": -0.006}, "r2SCAN": {"neighbours_ang": "1 P at 2.390, 2 P at 2.399, 1 P at 2.405, 1 Ga at 2.787, 2 Ga at 2.795, 1 Ga at 2.798, 1 Ga at 2.803, 1 Ga at 2.810", "bader_charge_e": 0.9, "gap_on_a_mesh_that_misses_the_band_edges_eV": 1.83}}, {"height_ang": -5.93, "role": "the reference", "stands_at_eV": 0.0, "r2SCAN": {"neighbours_ang": "4 P at 2.399, 4 Ga at 2.797, 2 Ga at 2.801", "bader_charge_e": 0.9, "gap_on_a_mesh_that_misses_the_band_edges_eV": 1.87}}, {"height_ang": -6.71, "segregation_energy_eV": {"r2SCAN": 0.233}, "r2SCAN": {"neighbours_ang": "1 Ga at 2.499, 3 Ga at 2.509, 1 P at 2.714, 2 P at 2.719, 2 P at 2.726, 1 P at 2.732", "bader_charge_e": 0.9, "gap_on_a_mesh_that_misses_the_band_edges_eV": 1.87}}, {"height_ang": -9.08, "segregation_energy_eV": {"r2SCAN": 0.0}, "r2SCAN": {"neighbours_ang": "3 P at 2.396, 1 P at 2.406, 2 Ga at 2.790, 1 Ga at 2.796, 3 Ga at 2.804", "bader_charge_e": 0.9, "gap_on_a_mesh_that_misses_the_band_edges_eV": 1.89}}, {"height_ang": 9.08, "segregation_energy_eV": {"r2SCAN": 0.236}, "r2SCAN": {"neighbours_ang": "2 Ga at 2.502, 2 Ga at 2.511, 1 P at 2.713, 2 P at 2.719, 2 P at 2.726, 1 P at 2.731", "bader_charge_e": 0.9, "gap_on_a_mesh_that_misses_the_band_edges_eV": 1.88}}], "clean_fault_r2SCAN": {"energy_mJ_per_m2": 20.4, "expansion_along_the_normal_ang": 0.013, "volume_for_each_site_ang3": 20.43}, "perfect_crystal_r2SCAN": {"space_group": "F-43m (216)", "unstrained_cell_to_which_the_indices_refer": {"a_ang": 5.466, "b_ang": 5.466, "c_ang": 5.466, "alpha": 90.0, "beta": 90.0, "gamma": 90.0}, "bulk_modulus_at_fixed_shape_and_sites_GPa": 91, "unstrained_gap_on_its_own_denser_mesh_eV": 1.9}, "structures_r2SCAN": {"about": "The atoms are those nearest the guest, in Å from it, with z along the fault's normal.", "cell_ang": [[11.596, -6.695, 0.0], [0.0, 13.39, 0.0], [0.0, 0.0, 37.899]], "at_a_height_of_-2.77_ang": ["Li 0.000 0.000 0.000", "P 1.958 1.130 0.797", "P -1.958 1.128 0.798", "P 0.000 -2.262 0.797", "P -0.002 -0.001 -2.401", "Ga 1.975 1.141 -1.618", "Ga -1.979 1.140 -1.617", "Ga -0.002 -2.284 -1.618", "Ga 0.000 2.280 1.626", "Ga 1.976 -1.142 1.624", "Ga -1.977 -1.144 1.625"], "at_the_reference": ["Li 0.000 0.000 0.000", "P -1.957 -1.127 0.802", "P 0.002 0.002 -2.399", "P 1.959 -1.128 0.802", "P 0.002 2.263 0.801", "Ga -1.976 -1.139 -1.615", "Ga 1.979 -1.139 -1.614", "Ga 0.002 2.285 -1.615", "Ga 0.000 -2.279 1.623", "Ga -1.974 1.144 1.623", "Ga 1.978 1.143 1.623"]}, "notes_on_the_results": {"doubts": ["A relaxation ended before it had converged."]}, "run_times": ["r²SCAN relaxation of the perfect crystal, in VASP (2 atoms): 101 s on 16 vCPUs (AMD EPYC).", "r²SCAN relaxation of a fault, with single points of it and of the perfect crystal, in VASP, 2 runs (24 to 44 atoms): 534 to 1,458 s each on 32 vCPUs (AMD EPYC).", "a search of a guest's sites and forms on the learned potential PET-MAD (288 atoms): 216 s on 16 vCPUs (Intel Xeon).", "r²SCAN runs of the wide cell without a guest, in VASP, 2 runs (288 atoms): 2,542 to 5,786 s each on 32 vCPUs (AMD EPYC).", "r²SCAN relaxation and single point of a guest at one site, in VASP, 19 runs (289 atoms): 4,592 to 53,289 s each on 32 vCPUs (AMD EPYC, Intel Xeon).", "HSE06 single points on r²SCAN's structures, in VASP, 2 runs (289 atoms): 9,959 to 11,482 s each on 32 vCPUs (AMD EPYC, Intel Xeon).", "PBEsol search for the perfect crystal's volume, in VASP (2 atoms): 11 s on 16 vCPUs (AMD EPYC).", "PBEsol single points on r²SCAN's structures, in VASP, 2 runs (289 atoms): 1,054 to 1,400 s each on 32 vCPUs (Intel Xeon)."]}